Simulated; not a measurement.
{"formula": "ZrIrIn", "space_group": "P-62m", "property": "orbital make-up of the electronic states", "method": {"name": "r²SCAN, with Löwdin's projections of the states", "program": "our DFT code", "known_error": "In our tests on 61 crystals, our DFT code and VASP agreed within 0.05 eV on a centre and 1 point on a share nine times in ten, but another choice of orbitals often changes a share by 10 to 60% of itself, and typically moves a centre by 0.1 eV, or by 0.3 for an early metal's d and 0.7 for a metal's p."}, "notes": ["Our DFT code projects the states on free atoms' orbitals, made orthogonal by Löwdin's method, and our own script averages over energy, so counts and shares are approximate.", "A shell's centre is the mean energy of the middle 80% of its filled states, over all its element's atoms, and its marks are the means around their 10% and 90% points. Its count includes its share of the bonds, so a formally empty shell has one too.", "Energies are from the Fermi level, and states are counted down to −12 eV, or −17 for Zr 4d, In 5s and In 5p. A shell may have gaps between its marks, so its centre is a mean and needn't be a level. Weight in a distant band can pull a mark far out, and the centre too.", "Densities of states are of both spins, and are converged to about 5%, except beside narrow peaks and in dips. Those at the Fermi level are averaged over about 0.1 eV, so beside a steep edge they take in its tail.", "The rest of the states lies in shells that aren't named, such as most elements' outer s, or in no orbital, as between the atoms. Most metals' empty p shells aren't projected on, so their neighbours' counts and shares take in part of that weight.", "These states are calculated without spin–orbit coupling, which would split In 5p and Ir 5d."], "caution": "The crystal's structure or ground state is in some doubt; see the notes after the results.", "structure": {"cell": {"a": 7.683, "c": 3.324}, "sites": [["Zr", "3f", 0.3903, 0, 0], ["Ir", "1a", 0, 0, 0], ["Ir", "2d", "1/3", "2/3", 0.5], ["In", "3g", 0.7216, 0, 0.5]], "relaxed_in": "r²SCAN", "starting_structure": "a guess, made by putting other elements into a known structure and scaling its cell"}, "values": {"filled_shells": {"Zr 4d": {"electrons_per_atom": 3.0, "centre_eV": -2.42, "lower_mark_eV": -5.3, "upper_mark_eV": -0.4}, "Ir 5d": {"electrons_per_atom": 8.0, "centre_eV": -2.79, "lower_mark_eV": -4.3, "upper_mark_eV": -1.4}, "In 5s": {"electrons_per_atom": 1.1, "centre_eV": -6.44, "lower_mark_eV": -8.4, "upper_mark_eV": -2.5}, "In 5p": {"electrons_per_atom": 2.3, "centre_eV": -3.06, "lower_mark_eV": -6.4, "upper_mark_eV": -0.5}}, "states_at_the_fermi_level_per_eV_per_atom": 0.29, "mean_states_per_eV_per_atom_in_ranges_from_the_fermi_level": {"−1.5 to 0 eV": 0.59, "−0.3 to 0 eV": 0.6, "0 to 0.3 eV": 0.19, "0 to 1.5 eV": 0.45}, "shares_at_the_fermi_level_percent": {"Zr 4d": 36, "Ir 5d": 28, "In 5p": 27, "In 5s": 1, "the rest": 7}, "states_at_the_fermi_level_per_eV_per_atom_of_its_element": {"Zr 4d": 0.32, "Ir 5d": 0.25, "In 5s": 0.012, "In 5p": 0.24}}, "ground_state": {"method": "r²SCAN", "program": "our DFT code", "energy_above_hull_meV_per_atom": 4, "magnetic_order": "ferromagnetic", "kind_of_order_is_decided_in_this_method": false}, "notes_on_the_results": {"notes": ["Within 1.5 eV of the Fermi level the density of states, per eV and atom and averaged over about 0.1 eV, is highest (1.01) at −0.70 eV. It stays above half of that from −1.03 to −0.43 eV. Within 1.5 eV of the Fermi level it is lowest (0.17) at +0.15 eV.", "The remaining notes are on the crystal's structure and ground state.", "The crystal's relaxation moved far from the starting structure.", "The magnetic order is undecided, since the lowest states are too close to rank with confidence. DFT often gives a metal weak moments that the real one lacks, so this one's may not be real.", "Spin–orbit coupling takes the ground state's density of states at the Fermi level from 0.29 to 0.22 per eV per atom."]}, "run_times": {"this_property": ["Our DFT code, r²SCAN single point with density of states (9 atoms, 396 k-points, 2,000-point k-mesh for the density of states, spin-polarised): 87 s on 16 vCPUs (Intel Xeon)."]}}